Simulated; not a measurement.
{"formula": "LaY15O24", "space_group": "C2", "property": "surface energy and band edges", "of": {"face": "(1 1 0)", "terminations": ["O, with LaO at 0.10 Å, O at 0.23 Å and 2 Y at 0.31 Å beneath it as cut", "Y, with 3 O at 0.11 Å beneath it as cut"]}, "method": {"name": "r²SCAN on a slab", "program": "dft"}, "notes": ["The cut breaks 12.5 Y–O (2.25 to 2.33 Å) and 2.5 La–O (2.39 to 2.46 Å) bonds per nm², for the two new faces together.", "The slab's two sides differ, so its energy and stress are their means, and any pair of numbers is in the order of the terminations.", "The slab is bare and stoichiometric. A learned potential (PET-OMat) chose its cut.", "The remaining notes are on the crystal's structure and ground state.", "The gap in r²SCAN is typically 20 to 30% too narrow, by our tests."], "caution": "Some of these results are doubtful; see the notes after them.", "structure": {"cell": {"a": 15.03, "b": 10.663, "c": 10.654, "beta": 134.82}, "sites": [["La", "2a", 0, 0.0006, 0], ["Y", "2a", 0, 0.5058, 0], ["Y", "2b", 0, 0.4396, 0.5], ["Y", "2b", 0, 0.9404, 0.5], ["Y", "4c", 0.0324, 0.7202, 0.2847], ["Y", "4c", 0.0342, 0.2244, 0.7833], ["Y", "4c", 0.2473, 0.2197, 0.745], ["Y", "4c", 0.2476, 0.4712, 0.5282], ["Y", "4c", 0.2491, 0.4733, 0.033], ["Y", "4c", 0.2486, 0.7244, 0.7482], ["O", "4c", 0.1087, 0.0923, 0.7068], ["O", "4c", 0.1094, 0.3534, 0.0115], ["O", "4c", 0.1092, 0.5925, 0.5117], ["O", "4c", 0.1159, 0.8459, 0.2209], ["O", "4c", 0.117, 0.3217, 0.4773], ["O", "4c", 0.1201, 0.6255, 0.981], ["O", "4c", 0.1195, 0.8224, 0.7605], ["O", "4c", 0.1243, 0.1264, 0.2712], ["O", "4c", 0.1506, 0.5792, 0.2806], ["O", "4c", 0.151, 0.8633, 0.5222], ["O", "4c", 0.1537, 0.3634, 0.7831], ["O", "4c", 0.158, 0.0887, 0.0239]], "relaxed_in": "r²SCAN", "starting_structure": "a guess, made by putting other elements into another crystal's structure, and relaxing or resizing it with learned potentials", "slab": {"atoms": 120, "thickness_A": 22.6, "surface_cell": {"a": 9.21, "b": 9.25, "gamma": 70.5}}}, "values": {"mean_surface_energy_J_per_m2": null, "ionisation_energy_eV": null, "electron_affinity_eV": null}, "ground_state": {"method": "r²SCAN", "program": "dft", "energy_above_hull_meV_per_atom": 7, "magnetic_order": "none"}, "notes_on_the_results": {"notes": ["As cut, the slab has an electric field inside, from a polar cut or from charge that passes between its sides, and it wasn't relaxed. Another termination of this face needn't have one. Such a field tilts a slab's levels, and makes its energy depend on its thickness. So its figures are unreliable, and none is given as a value."], "on_the_method": {"known_error": "None applies, since it gives no value."}}, "run_times": {"this_property": ["The learned potential PET-OMat, first guess at the structure, which DFT may not use (40 atoms): 8 s on 4 vCPUs (Intel Xeon).", "The learned potential PET-OMat, screening and relaxations of candidate slabs, 5 runs: from 66 s (at most 128 atoms, 1 face) to 5.9 min (at most 128 atoms, 12 faces) on 16 vCPUs, summing to 14 min.", "r²SCAN single point, 20 runs: from 13 s (40 atoms, 32 k-points) to 2.7 min (240 atoms, 4 k-points, cell with vacuum) on 16 vCPUs, summing to 23 min.", "r²SCAN relaxation in a fixed cell, 6 runs (4 k-points, cell with vacuum): from 30 s (80 atoms, 4 steps) to 4.8 min (240 atoms, 5 steps) on 16 vCPUs (AMD EPYC), summing to 11 min.", "r²SCAN single point with band energies, 3 runs (bands at 14 k-points, cell with vacuum): from 2.5 min (120 atoms, 9 k-points) to 12 min (240 atoms, 4 k-points) on 16 vCPUs, summing to 18 min.", "r²SCAN single point with band energies, 2 runs (40 atoms, bands at 1 k-point): 14 s (2×2×2 k-mesh) and 23 s (16 k-points) on 4 vCPUs (AMD EPYC).", "HSE06 single point with band energies (40 atoms, 2×2×2 k-mesh, bands at 2 k-points): 49 s on 16 vCPUs (AMD EPYC).", "HSE06 single point, 3 runs (cell with vacuum): from 1.8 min to 2.2 min (both of those: 80 atoms, 4 k-points) on 16 vCPUs (AMD EPYC), summing to 6.1 min.", "Together these used 19 vCPU-hours.", "These runs were for 7 cuts of its faces together."]}}